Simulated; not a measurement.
{"series": "Slip in L1₀ TiAl", "what_changes": "the fault or slip", "about": "These values are gathered from the members' own records, and the series may have further members that aren't given here. A pair of members is compared in the methods that have both. The methods disagree on it if two put it in opposite orders, each by more than any stated margin, and it's otherwise too close to tell if one is within that margin. Signs are counted likewise. A percentage is null where the mean size is within the margin. Agreement between methods doesn't show that they're right.", "quantities": [{"quantity": "the highest energy on the straight path, in mJ/m²", "methods_and_checks": ["r²SCAN relaxed a member in the DFT code, with plane waves and PAW, and any other functional is a single point on that structure, scaled to its own volume but for HSE06 and TASK. The energy of slip hasn't been checked against measurements."], "members": [{"member": "slip by 1/2[1 -1 0] on (1 1 1)", "note": "For 15 of the structures r²SCAN's search found a state with moments on most atoms of an element, of up to 0.8 μB, and up to 2.7 meV an atom lower. The host isn't a magnet, so that was taken as the functional's error, and the state without spin is given.", "r2SCAN": 990.0, "PBEsol": 921.0, "RPBE": 843.0, "LDA": 954.0}, {"member": "slip by 1/2[1 0 -1] on (1 1 1)", "note": "For 21 of the structures r²SCAN's search found a state with moments on most atoms of an element, of up to 0.9 μB, and up to 5.8 meV an atom lower. The host isn't a magnet, so that was taken as the functional's error, and the state without spin is given.", "r2SCAN": 1010.0, "PBEsol": 918.0, "RPBE": 859.0, "LDA": 944.0}, {"member": "slip by 1/6[1 1 -2] on (1 1 1)", "note": "For 11 of the structures r²SCAN's search found a state with moments on most atoms of an element, of up to 0.6 μB, and up to 1.4 meV an atom lower. The host isn't a magnet, so that was taken as the functional's error, and the state without spin is given.", "r2SCAN": 361.0, "PBEsol": 338.0, "RPBE": 317.0, "LDA": 346.0}], "agreement": {"margin": 5.0, "all methods": {"on_each_member's_sign": {"agree": 3, "disagree": 0}, "on_each_pair's_order": {"agree": 2, "disagree": 1}}, "PBEsol against r2SCAN": {"on_each_member's_sign": {"agree": 3, "disagree": 0}, "on_each_pair's_order": {"agree": 2, "disagree": 0, "too_close_to_tell": 1}, "mean_difference": -61.3, "mean_absolute_difference_as_percent_of_the_mean_size": 7.8, "mean_absolute_difference_in_changes_between_members_as_percent_of_their_mean_size": 10.6}, "RPBE against r2SCAN": {"on_each_member's_sign": {"agree": 3, "disagree": 0}, "on_each_pair's_order": {"agree": 3, "disagree": 0}, "mean_difference": -114.0, "mean_absolute_difference_as_percent_of_the_mean_size": 14.5, "mean_absolute_difference_in_changes_between_members_as_percent_of_their_mean_size": 16.5}, "LDA against r2SCAN": {"on_each_member's_sign": {"agree": 3, "disagree": 0}, "on_each_pair's_order": {"agree": 2, "disagree": 1}, "mean_difference": -39.0, "mean_absolute_difference_as_percent_of_the_mean_size": 5.0, "mean_absolute_difference_in_changes_between_members_as_percent_of_their_mean_size": 7.9}}}, {"quantity": "the highest energy on the path that relaxes sideways, in mJ/m²", "methods_and_checks": ["r²SCAN relaxed a member in the DFT code, with plane waves and PAW, and any other functional is a single point on that structure, scaled to its own volume but for HSE06 and TASK. The energy of slip hasn't been checked against measurements."], "members": [{"member": "slip by 1/2[1 -1 0] on (1 1 1)", "note": "For 15 of the structures r²SCAN's search found a state with moments on most atoms of an element, of up to 0.8 μB, and up to 2.7 meV an atom lower. The host isn't a magnet, so that was taken as the functional's error, and the state without spin is given.", "r2SCAN": 588.0, "PBEsol": 519.0, "RPBE": 493.0, "LDA": 538.0}, {"member": "slip by 1/2[1 0 -1] on (1 1 1)", "note": "For 21 of the structures r²SCAN's search found a state with moments on most atoms of an element, of up to 0.9 μB, and up to 5.8 meV an atom lower. The host isn't a magnet, so that was taken as the functional's error, and the state without spin is given.", "r2SCAN": 829.0, "PBEsol": 742.0, "RPBE": 702.0, "LDA": 768.0}], "agreement": {"margin": 5.0, "all methods": {"on_each_member's_sign": {"agree": 2, "disagree": 0}, "on_each_pair's_order": {"agree": 1, "disagree": 0}}, "PBEsol against r2SCAN": {"on_each_member's_sign": {"agree": 2, "disagree": 0}, "on_each_pair's_order": {"agree": 1, "disagree": 0}, "mean_difference": -78.0, "mean_absolute_difference_as_percent_of_the_mean_size": 11.0, "mean_absolute_difference_in_changes_between_members_as_percent_of_their_mean_size": 7.5}, "RPBE against r2SCAN": {"on_each_member's_sign": {"agree": 2, "disagree": 0}, "on_each_pair's_order": {"agree": 1, "disagree": 0}, "mean_difference": -111.0, "mean_absolute_difference_as_percent_of_the_mean_size": 15.7, "mean_absolute_difference_in_changes_between_members_as_percent_of_their_mean_size": 13.3}, "LDA against r2SCAN": {"on_each_member's_sign": {"agree": 2, "disagree": 0}, "on_each_pair's_order": {"agree": 1, "disagree": 0}, "mean_difference": -55.5, "mean_absolute_difference_as_percent_of_the_mean_size": 7.8, "mean_absolute_difference_in_changes_between_members_as_percent_of_their_mean_size": 4.6}}}]}